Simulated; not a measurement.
{"formula": "Ra3SiO5", "space_group": "I4/mcm", "property": "orbital make-up of the electronic states", "method": {"name": "r²SCAN, with Löwdin's projections of the states", "program": "our DFT code", "known_error": "In our tests on 61 crystals, our DFT code and VASP agreed within 0.05 eV on a centre and 1 point on a share nine times in ten, but another choice of orbitals often changes a share by 10 to 60% of itself, and typically moves a centre by 0.1 eV, or by 0.3 for an early metal's d and 0.7 for a metal's p."}, "notes": ["Our DFT code projects the states on free atoms' orbitals, made orthogonal by Löwdin's method, and our own script averages over energy, so counts and shares are approximate.", "A shell's centre is the mean energy of the middle 80% of its filled states, over all its element's atoms, and its marks are the means around their 10% and 90% points. Its count includes its share of the bonds, so a formally empty shell has one too.", "What a shell has below the lowest energy that is counted, as in the 2s bands of N, O and F, is left out, so its count can be short.", "Energies are from the valence-band top, and states are counted down to −12 eV. A shell may have gaps between its marks, so its centre is a mean and needn't be a level. Weight in a distant band can pull a mark far out, and the centre too.", "The shares of the highest filled and the lowest empty state are means over any states that are degenerate with them. Those within 0.3 eV can differ, since a flatter band nearby can outweigh that state.", "The empty d shell of Ra is projected on for the shares, and not for the counts.", "The d shell of Ra is wide enough to take in part of the neighbours' states, so its weight in the filled states can be too high.", "The values leave out spin–orbit coupling.", "The remaining notes are on the crystal's structure and ground state.", "Nearly all the compounds of Ra from which the hull is built are copies of like elements' compounds, so a missing competing phase is likelier than usual.", "The gap in r²SCAN is typically 20 to 30% too narrow, by our tests.", "With spin–orbit coupling a gap in r²SCAN is usually too narrow, so it needn't be nearer the real one than the gap without."], "caution": "Some of these results are doubtful; see the notes after them.", "structure": {"cell": {"a": 7.53, "c": 11.493}, "sites": [["Ra", "4a", 0, 0, 0.25], ["Ra", "8h", 0.1834, 0.6834, 0], ["Si", "4b", 0, 0.5, 0.25], ["O", "4c", 0, 0, 0], ["O", "16l", 0.1241, 0.6241, 0.3353]], "relaxed_in": "r²SCAN", "starting_structure": "a guess, made by putting other elements into another crystal's structure, with its cell estimated from like compounds, by learned potentials and a fit to DFT's volumes"}, "values": {"filled_shells": {"Si 3p": {"electrons_per_atom": 0.9, "centre_eV": -4.27, "lower_mark_eV": -6.7, "upper_mark_eV": -3.2}, "O 2p": {"electrons_per_atom": 5.3, "centre_eV": -2.42, "lower_mark_eV": -5.1, "upper_mark_eV": -0.7}}, "shares_within_0.3_eV_of_the_valence_band_top_percent": {"O 2p": 86, "Ra 6d": 5, "the rest": 9}, "shares_within_0.3_eV_of_the_conduction_band_bottom_percent": {"Ra 6d": 10, "O 2p": 3, "the rest": 86}, "shares_of_the_highest_filled_state_percent": {"O 2p": 88, "Ra 6d": 2, "the rest": 9}, "shares_of_the_lowest_empty_state_percent": {"Ra 6d": 6, "O 2p": 1, "the rest": 92}}, "ground_state": {"method": "r²SCAN", "program": "our DFT code", "energy_above_hull_meV_per_atom": 0, "magnetic_order": "none"}, "notes_on_the_results": {"notes": ["The rest of the states lies in shells that aren't named, such as most elements' outer s, or in no orbital, as between the atoms. At the conduction-band bottom it is so large that the named shells are a poor description. Most metals' empty p shells aren't projected on, so their neighbours' counts and shares take in part of that weight.", "The remaining notes are on the crystal's structure and ground state.", "Only estimates put some other structures of this formula higher, so one may still be lower. They rest on stored DFT results in VASP's r²SCAN, shifted by a fit to the scale of our DFT code's r²SCAN. Only the shift depends on structures that a learned potential relaxed."]}, "run_times": {"this_property": ["Our DFT code, r²SCAN single point with density of states, 2 runs (18 atoms, 5×5×5 k-mesh, 10×10×10 k-mesh for the density of states): 34 to 35 s each on 16 vCPUs (Intel Xeon).", "Of these, the runs added for the analysis of the shells (methods run: r²SCAN) used 9.3 vCPU-minutes.", "Of these, the runs added for the analysis of the band edges (methods run: r²SCAN) used 9.1 vCPU-minutes.", "A calculation may also rest on runs that weren't added for it."]}}